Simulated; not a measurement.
{"material": "P4/nmm SrHCl(001) on F-43m InSb(100)", "family": "junctions of semiconductors and insulators", "design": {"substrate": "InSb", "film": "SrHCl", "fit": 1}, "method": "One abrupt interface between two stoichiometric slabs in vacuum, at 0 K, with the film strained to the substrate. Indices are on the axes of each space group's standard setting. Each crystal was relaxed beforehand in r²SCAN+rVV10 in VASP. The learned potential PET-MAD ranked its faces and endings, and with D3 chose the arrangement, and but for magnetic metals and some other magnets set the film's thinning and inner displacements and each slab's far face, which DFT holds as they are. r²SCAN+rVV10 in our DFT code (PAW, 480 eV, dipole correction) relaxed up to 6 Å on each side of the interface, and the same atoms of each slab alone, for up to three pairs of endings. The values are those of the pair with the highest work of separation less the cost of its two cuts, which is the potential's less what the bare slabs gain in DFT. Band edges are those of the unstrained bulk crystals in HSE06, plus any spin–orbit shift from r²SCAN in VASP, lined up by the atoms' potentials in each slab's middle, and followed to the interface along any field there.", "check_against_measurements": {"summary": "The valence offsets were compared with published measurements on 103 pairs, whatever face was measured, and the conduction offsets on 40, many of them derived from measured gaps. They were 0.91 and 0.93 eV off (root mean square). Half of the valence offsets were within 0.38 eV, but 19 missed by over 1 eV, and the worst by 3.9 eV. Sorted afterwards, those with a face that is said to be made neutral by a partly filled plane, or with a warning of a field, did no better than predicting no change, and those with a gap of over 6 eV were about 1.2 eV off. The work and the dipole are unchecked. About a fifth of the library was added after this comparison: most of its magnets, ordered alloys and semimetals, every crystal of over 24 atoms, and those with Pr, Nd or a noble gas.", "properties": {"valence offset": {"bar": "missed, with a mean error in a change of 0.92 eV, against a bar of 0.35 and 1.76 for predicting no change", "least_change_taken_as_resolved": "0.95 eV"}, "conduction offset": {"bar": "missed, with a mean error in a change of 0.70 eV, against a bar of 0.35 and 1.42 for predicting no change", "least_change_taken_as_resolved": "0.95 eV"}}}, "known_limit": "Our DFT code often warns that a k-mesh, which is shifted off Γ, lacks the crystal's symmetry. For 107 bulk crystals with that warning, the HSE06 gaps were within 0.1 eV of VASP's. Its effect on the slabs is untested.", "warnings": ["Nothing tests how far the two crystals would react in time, or whether this interface could be grown. Other faces, endings or oxygen contents can give very different values."], "caution": "Some of these results are doubtful; see the notes after them.", "substrate": {"formula": "InSb", "space_group": "F-43m", "lattice_lengths_A": [6.528, 6.528, 6.528], "face": "(100)", "cells_in_the_ending": 2, "outer_planes_before_relaxing": "In, Sb₂ at 1.6 Å", "on_the_relaxed_bare_face": "each element's outermost atom lies at a depth of 0.0 Å for In and 0.1 Å for Sb", "hse06_gap_eV": 0.09, "r2scan_rvv10_gap_without_spin_orbit_coupling_eV": 0.09, "spin_orbit_coupling_included": true, "bare_ionisation_energy_eV": 4.43, "bare_electron_affinity_eV": 4.34}, "film": {"formula": "SrHCl", "space_group": "P4/nmm", "lattice_lengths_A": [4.085, 4.085, 6.942], "face": "(001)", "cells_in_the_ending": 1, "outer_planes_before_relaxing": "Cl, Sr at 1.0 Å, H₂ at 2.4 Å", "on_the_relaxed_bare_face": "each element's outermost atom lies at a depth of 0.0 Å for Cl, 1.1 Å for Sr and 2.5 Å for H", "note": "The lattice lengths are the unstrained crystal's, and the bare levels the strained film's.", "hse06_gap_eV": 5.04, "r2scan_rvv10_gap_without_spin_orbit_coupling_eV": 4.34, "spin_orbit_coupling_included": true, "bare_ionisation_energy_eV": 6.89, "bare_electron_affinity_eV": 1.85}, "fit": "5 cells of SrHCl(001) on 4 of InSb(100), with [2-10] along [01-1], in 85.2 Å² and 146 atoms; the film is strained by +1.1% and +1.1% in the plane and −1.1% along its normal", "values": {"valence_offset_eV": -2.52, "conduction_offset_eV": 2.43, "work_of_separation_J_per_m2": 0.2, "shortest_distance_across_A": 2.98, "interface_dipole_eV": -0.06, "alignment": "straddling (type I), with the lower conduction edge in InSb and the higher valence edge in InSb"}, "standard_errors": {}, "definitions": {"valence_offset_eV": "The film's valence edge less the substrate's.", "conduction_offset_eV": "The film's conduction edge less the substrate's.", "work_of_separation_J_per_m2": "The energy to part the interface into two relaxed slabs, with the film still strained.", "shortest_distance_across_A": "The shortest distance between an atom of the substrate and one of the film.", "interface_dipole_eV": "How far joining raises the film's levels against the substrate's, from where a common vacuum level puts them."}, "search": ["the learned potential PET-MAD, with D3's dispersion, relaxed 32 placings of 2 pairs of endings, and has a work of separation of 0.22 J/m² for this one", "InSb(100) is made neutral by a partly filled outer plane, and ends, before relaxing and in 2 cells of its face, in In, Sb₂ at 1.6 Å", "SrHCl ends, before relaxing and in one cell of its face, in Cl, Sr at 1.0 Å, H₂ at 2.4 Å"], "other_endings": ["in the same DFT with InSb ending in Sb, In₂ at 1.6 Å, which ranks 0.27 J/m² behind: valence offset −2.36 eV, conduction offset +2.59 eV, dipole −0.07 eV and work of separation 0.21 J/m², with a bare ionisation energy of 4.60 eV for InSb and Cl–In nearest across (its joined cell's furthest atom, of In, moved 2.85 Å; less sure, for a rearranged joined cell and a rearranged bare slab)"], "bonding": "shortest distance across 2.98 Å (Cl–In, the film's atom first); contacts within 1.17 times their covalent radii and 0.7 Å of both atoms' shortest: none", "structure": {"cell_A": [[0.0, 9.231, 0.0], [-9.231, 0.0, 0.0], [0.0, 0.0, 56.0]], "symbols": "In Sb Sb In In Sb Sb In In Sb Sb In In Sb Sb In In Sb Sb In In Sb Sb In In Sb Sb In In Sb Sb In In Sb Sb In In Sb Sb In In Sb Sb In In Sb Sb In In Sb Sb In In Sb Sb In Cl Sr H H Sr Cl Cl Sr H H Sr Cl Cl Sr H H Sr Cl Cl Sr H H Sr Cl Cl Sr H H Sr Cl Cl Sr H H Sr Cl Cl Sr H H Sr Cl Cl Sr H H Sr Cl Cl Sr H H Sr Cl Cl Sr H H Sr Cl Cl Sr H H Sr Cl Cl Sr H H Sr Cl Cl Sr H H Sr Cl Cl Sr H H Sr Cl Cl Sr H H Sr Cl", "substrate_atoms": 56, "positions_from_the_learned_potential_A": [[-2.29, 6.9, 7.31], [-0.36, 2.31, 7.29], [-8.83, 6.92, 7.29], [-9.23, 9.23, 8.99], [-9.23, 4.61, 8.98], [-6.92, 4.6, 10.64], [-2.3, 4.63, 10.64], [-2.31, 6.92, 12.26], [-2.31, 2.31, 12.26], [-9.23, 2.31, 13.89], [-9.23, 6.92, 13.89], [-0.0, 0.0, 15.52], [0.0, 4.62, 15.52], [-6.92, 4.62, 17.15], [-2.31, 4.62, 17.15], [-6.92, 2.31, 18.78], [-2.31, 2.31, 18.78], [-0.0, 2.31, 20.42], [0.0, 6.92, 20.42], [-0.0, 0.0, 22.05], [0.0, 4.62, 22.05], [-6.94, 4.59, 23.65], [-2.29, 4.67, 23.68], [-7.05, 2.26, 25.26], [-6.83, 6.87, 25.33], [-0.14, 1.71, 26.96], [-9.07, 7.14, 27.07], [-9.18, 4.41, 27.18], [-6.9, 2.29, 7.31], [-4.98, 6.92, 7.29], [-4.21, 2.31, 7.29], [-4.61, 4.61, 8.99], [-4.61, 9.23, 8.98], [-2.3, 9.22, 10.64], [-6.92, 0.01, 10.64], [-6.92, 2.31, 12.26], [-6.92, 6.92, 12.26], [-4.62, 6.92, 13.89], [-4.62, 2.31, 13.89], [-4.62, 4.62, 15.52], [-4.62, 0.0, 15.52], [-2.31, 0.0, 17.15], [-6.92, 0.0, 17.15], [-2.31, 6.92, 18.78], [-6.92, 6.92, 18.78], [-4.62, 6.92, 20.42], [-4.62, 2.31, 20.42], [-4.62, 4.62, 22.05], [-4.62, 0.0, 22.05], [-2.33, 0.02, 23.67], [-6.91, 9.17, 23.66], [-2.2, 6.98, 25.36], [-2.4, 2.35, 25.3], [-4.5, 6.76, 27.05], [-4.8, 2.9, 26.94], [-4.71, 0.22, 26.93], [-2.53, 4.75, 48.71], [-1.61, 7.52, 47.61], [-3.46, 6.59, 46.23], [-0.69, 5.67, 46.23], [-2.54, 4.75, 44.85], [-1.6, 7.52, 43.82], [-2.53, 4.75, 41.77], [-1.61, 7.52, 40.76], [-3.45, 6.59, 39.37], [-0.68, 5.67, 39.36], [-2.53, 4.75, 37.97], [-1.6, 7.52, 36.95], [-2.53, 4.75, 34.91], [-1.6, 7.54, 33.84], [-3.47, 6.59, 32.56], [-0.68, 5.69, 32.52], [-2.55, 4.76, 31.19], [-1.69, 7.52, 30.22], [-8.07, 6.6, 48.71], [-7.15, 0.13, 47.61], [-9.0, 8.44, 46.23], [-6.23, 7.52, 46.23], [-8.08, 6.59, 44.85], [-7.14, 0.13, 43.82], [-8.07, 6.59, 41.77], [-7.14, 0.13, 40.76], [-8.99, 8.44, 39.37], [-6.22, 7.51, 39.36], [-8.07, 6.59, 37.97], [-7.14, 0.13, 36.95], [-8.07, 6.59, 34.91], [-7.15, 0.14, 33.87], [-8.97, 8.48, 32.47], [-6.25, 7.54, 32.52], [-8.08, 6.65, 31.07], [-7.04, 0.15, 30.02], [-0.69, 1.06, 48.71], [-8.99, 3.83, 47.61], [-1.61, 2.9, 46.23], [-8.07, 1.98, 46.23], [-0.69, 1.05, 44.85], [-8.99, 3.82, 43.82], [-0.68, 1.05, 41.77], [-8.99, 3.82, 40.76], [-1.61, 2.9, 39.37], [-8.07, 1.98, 39.36], [-0.68, 1.05, 37.97], [-8.99, 3.82, 36.95], [-0.68, 1.05, 34.91], [-8.98, 3.83, 33.85], [-1.56, 2.91, 32.51], [-8.06, 1.98, 32.46], [-0.65, 1.06, 31.02], [-8.99, 3.95, 30.14], [-6.23, 2.9, 48.71], [-5.3, 5.67, 47.61], [-7.15, 4.75, 46.23], [-4.38, 3.82, 46.23], [-6.23, 2.9, 44.85], [-5.3, 5.67, 43.82], [-6.22, 2.9, 41.77], [-5.3, 5.67, 40.76], [-7.15, 4.75, 39.37], [-4.37, 3.82, 39.36], [-6.22, 2.9, 37.97], [-5.3, 5.67, 36.95], [-6.22, 2.9, 34.91], [-5.33, 5.66, 33.84], [-7.17, 4.74, 32.53], [-4.37, 3.8, 32.55], [-6.18, 2.89, 31.11], [-5.34, 5.6, 30.31], [-4.38, 8.44, 48.71], [-3.46, 1.98, 47.61], [-5.3, 1.06, 46.23], [-2.54, 0.13, 46.23], [-4.38, 8.44, 44.85], [-3.45, 1.98, 43.82], [-4.37, 8.44, 41.77], [-3.45, 1.98, 40.76], [-5.3, 1.06, 39.37], [-2.53, 0.13, 39.36], [-4.38, 8.44, 37.97], [-3.45, 1.98, 36.95], [-4.37, 8.44, 34.91], [-3.42, 1.96, 33.84], [-5.3, 1.05, 32.52], [-2.51, 0.13, 32.53], [-4.38, 8.42, 31.14], [-3.37, 1.96, 30.23]], "relaxed_positions_A": [[-2.29, 6.9, 7.31], [-0.36, 2.31, 7.29], [-8.83, 6.92, 7.29], [-9.23, 9.23, 8.99], [-9.23, 4.61, 8.98], [-6.92, 4.6, 10.64], [-2.3, 4.63, 10.64], [-2.31, 6.92, 12.26], [-2.31, 2.31, 12.26], [-9.23, 2.31, 13.89], [-9.23, 6.92, 13.89], [0.0, 0.0, 15.52], [0.0, 4.62, 15.52], [-6.92, 4.62, 17.15], [-2.31, 4.62, 17.15], [-6.92, 2.31, 18.78], [-2.31, 2.31, 18.78], [0.0, 2.31, 20.42], [0.0, 6.92, 20.42], [0.0, 0.0, 22.05], [0.0, 4.62, 22.05], [-6.94, 4.59, 23.67], [-2.29, 4.65, 23.69], [-7.0, 2.26, 25.28], [-6.89, 6.89, 25.32], [-0.08, 1.77, 27.01], [-9.13, 7.24, 27.09], [-9.19, 4.49, 27.28], [-6.9, 2.29, 7.31], [-4.98, 6.92, 7.29], [-4.21, 2.31, 7.29], [-4.61, 4.61, 8.99], [-4.61, 9.23, 8.98], [-2.3, 9.22, 10.64], [-6.92, 0.01, 10.64], [-6.92, 2.31, 12.26], [-6.92, 6.92, 12.26], [-4.62, 6.92, 13.89], [-4.62, 2.31, 13.89], [-4.62, 4.62, 15.52], [-4.62, 0.0, 15.52], [-2.31, 0.0, 17.15], [-6.92, 0.0, 17.15], [-2.31, 6.92, 18.78], [-6.92, 6.92, 18.78], [-4.62, 6.92, 20.42], [-4.62, 2.31, 20.42], [-4.62, 4.62, 22.05], [-4.62, 0.0, 22.05], [-2.32, 0.02, 23.67], [-6.91, 9.19, 23.66], [-2.24, 6.96, 25.35], [-2.37, 2.33, 25.32], [-4.55, 6.6, 27.04], [-4.74, 2.81, 26.99], [-4.71, 0.09, 27.18], [-2.51, 4.76, 48.86], [-1.58, 7.53, 47.76], [-3.43, 6.61, 46.38], [-0.66, 5.68, 46.38], [-2.51, 4.76, 45.0], [-1.58, 7.53, 43.97], [-2.5, 4.76, 41.92], [-1.58, 7.53, 40.91], [-3.43, 6.61, 39.51], [-0.66, 5.68, 39.51], [-2.5, 4.76, 38.12], [-1.58, 7.53, 37.1], [-2.5, 4.76, 35.06], [-1.57, 7.53, 34.03], [-3.44, 6.6, 32.71], [-0.65, 5.69, 32.66], [-2.53, 4.77, 31.33], [-1.68, 7.52, 30.29], [-8.05, 6.61, 48.86], [-7.12, 0.14, 47.76], [-8.97, 8.45, 46.38], [-6.2, 7.53, 46.38], [-8.05, 6.61, 45.0], [-7.12, 0.14, 43.97], [-8.04, 6.6, 41.92], [-7.12, 0.14, 40.91], [-8.97, 8.45, 39.51], [-6.2, 7.53, 39.51], [-8.04, 6.6, 38.12], [-7.12, 0.14, 37.1], [-8.04, 6.6, 35.06], [-7.12, 0.15, 34.04], [-8.95, 8.48, 32.62], [-6.22, 7.55, 32.68], [-8.05, 6.64, 31.26], [-7.01, 0.14, 30.12], [-0.66, 1.07, 48.86], [-8.97, 3.84, 47.76], [-1.59, 2.91, 46.38], [-8.05, 1.99, 46.38], [-0.66, 1.07, 45.0], [-8.96, 3.84, 43.97], [-0.66, 1.07, 41.92], [-8.97, 3.84, 40.91], [-1.58, 2.91, 39.51], [-8.04, 1.99, 39.51], [-0.66, 1.07, 38.12], [-8.96, 3.84, 37.1], [-0.66, 1.07, 35.06], [-8.96, 3.84, 34.03], [-1.54, 2.91, 32.64], [-8.04, 1.99, 32.6], [-0.65, 1.05, 31.2], [-8.97, 3.97, 30.2], [-6.2, 2.92, 48.86], [-5.28, 5.68, 47.76], [-7.12, 4.76, 46.38], [-4.36, 3.84, 46.38], [-6.2, 2.91, 45.0], [-5.27, 5.68, 43.97], [-6.2, 2.91, 41.92], [-5.27, 5.68, 40.91], [-7.12, 4.76, 39.51], [-4.35, 3.83, 39.51], [-6.2, 2.91, 38.12], [-5.27, 5.68, 37.1], [-6.2, 2.91, 35.06], [-5.29, 5.67, 34.02], [-7.15, 4.74, 32.66], [-4.35, 3.81, 32.68], [-6.16, 2.89, 31.26], [-5.32, 5.63, 30.4], [-4.35, 8.45, 48.86], [-3.43, 1.99, 47.76], [-5.28, 1.07, 46.38], [-2.51, 0.14, 46.38], [-4.36, 8.45, 45.0], [-3.43, 1.99, 43.97], [-4.35, 8.45, 41.92], [-3.43, 1.99, 40.91], [-5.27, 1.07, 39.51], [-2.5, 0.14, 39.51], [-4.35, 8.45, 38.12], [-3.43, 1.99, 37.1], [-4.35, 8.45, 35.06], [-3.41, 1.98, 34.02], [-5.28, 1.06, 32.67], [-2.48, 0.14, 32.68], [-4.35, 8.43, 31.33], [-3.35, 1.95, 30.31]], "largest_force_eV_per_A": 0.077}, "notes_on_the_results": {"warnings": ["InSb's bare levels, and so the dipole, are those of its partly filled plane, and may be far from a real surface's. So may the line-up, where the crystals hardly bond.", "r²SCAN inverts InSb's bands, at least with spin–orbit coupling, so its shifts are those of its p and s levels at Γ, which were told apart once beforehand. Its edges are less sure for that.", "The joined cell has rearranged, moving an atom of In in InSb by 1.4 Å, and another search could end elsewhere.", "Alone, the slab of InSb has rearranged, moving an atom of In by 1.4 Å, much as in the joined cell. Its bare levels are that slab's, and the work is measured against it."]}, "run_times": ["structure search with the learned potential PET-MAD and D3 (146 atoms): 257 s on 16 vCPUs (AMD EPYC).", "r²SCAN+rVV10 potentials and edges of a bulk crystal in our DFT code, 2 runs (2 to 6 atoms): 5 to 6 s each on 16 vCPUs (AMD EPYC).", "HSE06 band edges of a bulk crystal in our DFT code, 2 runs (2 to 6 atoms): 6 to 14 s each on 16 vCPUs (AMD EPYC, Intel Xeon).", "r²SCAN+rVV10 relaxation of a slab in our DFT code, 5 runs (56 to 146 atoms): 50 to 588 s each on 16 vCPUs (Intel Xeon).", "r²SCAN+rVV10 single point of a slab in our DFT code, 5 runs (56 to 146 atoms): 28 to 134 s each on 16 vCPUs (Intel Xeon)."]}